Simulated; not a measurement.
{"property": "local vibrational modes of a defect", "host": "β-Ga₂O₃", "formula": "Ga2O3", "defect": "Be on a site of Ga paired with Fe on a site of Ga", "symbol": "Be_Ga–Fe_Ga", "charge": "0", "space_group_of_the_host": "C2/m", "series": ["Local modes of Be on a site of Ga paired with another defect, in β-Ga₂O₃", "Local modes of Be_Ga–Fe_Ga in β-Ga₂O₃, by charge", "Local modes of Be_Ga–Fe_Ga(0) across hosts"], "method": "Every value is calculated by DFT, and not measured, in the plane-wave PAW program VASP 6.6.1, and is in the meta-GGA r²SCAN unless it's under another method's name. The cell has 80 sites, on the lattice of r²SCAN in our DFT code, with one mean-value k-point, a cutoff of 500 eV and the PAW files Be, Fe_pv, Ga_d_GW and O_GW_new. Each run began with a rough one in PBEsol. The form and spin that it starts from were the lowest at this charge in HSE06, in a search of many sites, shapes and spins in our DFT code, on an earlier build, in which this charge is stable for some Fermi levels. That leaves out states whose carrier spreads into the host's bands. Such a search misses a lower form in about 4% of cases. r²SCAN relaxed that start, and moved the light atom (Be#1) by ±0.02 Å along three axes. The other force constants began as the perfect supercell's in r²SCAN, with guessed springs for new bonds. Those that a local mode needs were then calculated, by further moves along it, until at least 95% of it lay along calculated moves. That analysis is by our own code. To compare methods, the screened hybrid HSE06 and the GGAs PBEsol and RPBE were each set to relax the defect in that cell, and to move it there along the highest of those modes, up to three (only the highest of a degenerate set), allowing for a small change in their shape. All keep that one lattice. Each method's own would change its values. There is no dispersion term, spin–orbit coupling, temperature or zero-point expansion of the lattice.", "lab_check": "For modes of heavier atoms, r²SCAN passed a check against 45 measured lines in semiconductors, with none in an oxide. It found no mode for one. Its harmonic values of the rest were 2.0% off on average and 9% at worst, and its changes between defects in one host were 8% off, with the right sign in 269 of the 270 that were over 3%. HSE06 was about 2% off, and PBEsol and RPBE 3 to 4% too low. Over both H and heavier atoms, 45 isotope shifts were 4.6% off. Most of the measured lines were read in abstracts, reviews and tables, and no mode in a gap of the host's bands was among them.", "known_error": "In 95 defects in oxides, nitrides and other crystals with wide gaps, a cell of about twice this size changed local modes by 0.5% on average and 2.6% at most, but for one that relaxed otherwise. A 2×2×2 k-mesh changed those of about 120 defects by 0.2% on average and 3% at most. Harder PAW files at 950 eV changed 115 defects' modes by 0.5% on average and 7% at most. Moving every atom changed three defects' by at most 0.2%. A mode near a band's edge can count as local in one cell and not in another, and one can be missed if it's weakly localised, above all in a gap, or if it lies mostly on a displaced neighbour. Under 1,000 cm⁻¹ HSE06's values, which come from its forces, are now and then rough. ", "definitions": "A local mode here lies outside the perfect crystal's phonon bands (over 1% above their top, or in a gap and 2.5% clear of them), and has at least 30% of its kinetic energy on the light atoms and their neighbours. The defect's other atoms may have modes of their own, which are given apart, and only where they were calculated and lie over 2% above the bands. The point group is that of the atoms within about 3 Å of the defect, to 0.05 Å. Modes that it makes degenerate are given as one, at their mean, since the cell's shape and its k-points can split them, and can lower the point group too. Wavenumbers are harmonic unless they're called anharmonic, and are for each element's commonest isotope. Whether a mode shows in infrared absorption or Raman scattering isn't calculated. A light atom's force constants and own wavenumbers are with every other atom held, along its three principal axes, and aren't lines of a spectrum. Its quartiles are those of the wavenumbers among which its kinetic energy along that axis is shared once all atoms move. Inside the host's bands these are rough, since they rest mostly on the perfect crystal's force constants, and are no sharp lines. A small v is a vacancy.", "structure_in_r²SCAN": {"shape": "One Fe lies on a 6-fold site of Ga, with 6 O at 1.73 to 2.11 Å. One Be lies 0.42 Å from a 4-fold site of Ga, with 3 O at 1.58 to 1.63 Å. Those two atoms are 3.63 Å apart.", "point_group": "C1", "atoms_Å": {"Be#1": "0.000 0.000 0.000", "O#2": "0.815 1.349 -0.070", "O#3": "0.792 -1.362 -0.117", "O#4": "-1.367 -0.008 0.881", "Fe#5": "-0.237 1.470 -3.311"}, "largest_force_left_eV/Å": 0.009}, "electrons_in_r²SCAN": {"net_spin_μB": 4, "moments_in_the_atoms'_spheres_μB": {"Fe#5": 3.34}, "least_gap_within_one_spin_at_the_k_point_eV": 1.02, "energies_of_other_net_spins_above_it_unrelaxed_eV": {"2 μB": 0.32, "6 μB": 1.58}}, "top_of_the_host's_phonon_bands_in_r²SCAN": "809 cm⁻¹, from the force constants of a perfect cell of 170 sites. Those lack the long-range field of the longest longitudinal optical waves, which may lie higher, or in a gap. Without that field a gap among the optical bands can also close, and a mode in it then isn't listed.", "local_modes": [{"r²SCAN_wavenumber_cm⁻¹": 898, "degeneracy": 1, "lies": "11% above the host's phonon bands", "shares_of_its_kinetic_energy": {"Be#1": 0.69, "O#2": 0.13, "O#3": 0.12}, "moves_for_a_longest_of_1": {"Be#1": "-0.05 -1.00 -0.02", "O#2": "0.09 0.32 -0.02", "O#3": "-0.06 0.30 0.04", "O#4": "0.01 0.07 0.00"}, "changes_of_bonds_with_those_moves": {"Be#1–O#2": 1.2, "Be#1–O#3": -1.13}, "by_method_cm⁻¹": {"r²SCAN": 898, "HSE06": 918, "PBEsol": 891, "RPBE": 871}, "methods'_range_as_%_of_their_mean": 5.2}, {"r²SCAN_wavenumber_cm⁻¹": 831, "degeneracy": 1, "lies": "3% above the host's phonon bands, but so near them that the longest longitudinal optical waves, which the cell lacks, may reach it", "shares_of_its_kinetic_energy": {"Be#1": 0.5, "O#3": 0.08, "O#2": 0.07, "O#4": 0.07}, "moves_for_a_longest_of_1": {"Be#1": "0.95 -0.07 -0.29", "O#2": "-0.22 -0.17 0.01", "O#3": "-0.21 0.22 0.03", "O#4": "-0.25 0.01 0.12"}, "changes_of_bonds_with_those_moves": {"Be#1–O#2": -0.71, "Be#1–O#3": -0.86, "Be#1–O#4": 1.23}, "by_method_cm⁻¹": {"r²SCAN": 831, "HSE06": 852, "PBEsol": 817, "RPBE": 791}, "methods'_range_as_%_of_their_mean": 7.3}], "light_atoms_in_r²SCAN": [{"atom": "Be#1", "neighbours_Å": {"O#2": 1.577, "O#3": 1.58, "O#4": 1.627}, "principal_axes": [{"axis": "-0.04 -1.00 -0.02", "force_constant_eV/Å²": 21.0, "own_wavenumber_cm⁻¹": 797, "quartiles_cm⁻¹": [550, 900, 900]}, {"axis": "0.96 -0.03 -0.29", "force_constant_eV/Å²": 16.9, "own_wavenumber_cm⁻¹": 713, "quartiles_cm⁻¹": [480, 780, 830]}, {"axis": "0.29 -0.03 0.96", "force_constant_eV/Å²": 4.53, "own_wavenumber_cm⁻¹": 370, "quartiles_cm⁻¹": [230, 270, 470]}]}], "bonds_by_method_Å": {"mean from Be#1 to O#2, O#3 and O#4": {"r²SCAN": 1.595, "HSE06": 1.588, "PBEsol": 1.601, "RPBE": 1.618}}, "host_crystal": {"primitive_cell_Å": ["0.0000 3.0398 0.0000", "-1.3888 0.0000 5.6410", "6.1283 -1.5199 0.0022"], "supercell_matrices": {"80 sites": [[-1, 1, -1], [2, 0, -1], [-3, -1, -1]]}}, "run_times": ["r²SCAN relaxation, force constants and local modes, in VASP, in the small cell (80 atoms): 3,498 s on 16 vCPUs (Intel Xeon).", "HSE06 relaxation and displacements, in VASP, in the small cell (80 atoms): 22,780 s on 32 vCPUs (AMD EPYC).", "PBEsol relaxation and displacements, in VASP, in the small cell (80 atoms): 938 s on 16 vCPUs (Intel Xeon).", "RPBE relaxation and displacements, in VASP, in the small cell (80 atoms): 1,677 s on 16 vCPUs (AMD EPYC).", "r²SCAN single point at another spin, in VASP, in the small cell, 2 runs (80 atoms): 188 to 277 s each on 16 vCPUs (Intel Xeon)."]}